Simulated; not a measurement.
{"series": "The ideal strength of wurtzite ZnO in shear on (0 0 0 1) along [1 -1 0 0], by pressure", "what_changes": "the hydrostatic pressure", "about": "These values are gathered from the members' own records, and the series may have further members that aren't given here. A pair of members is compared in the methods that have both. The methods disagree on it if two put it in opposite orders, each by more than any stated margin, and it's otherwise too close to tell if one is within that margin. Signs are counted likewise. A percentage is null where the mean size is within the margin. Agreement between methods doesn't show that they're right.", "quantities": [{"quantity": "the peak stress, in GPa", "methods_and_checks": [{"for": ["-2 GPa", "4 GPa", "8 GPa"], "about": "The ideal strength is the first peak of the true stress against the engineering strain, along a path that keeps the cell's periodicity and the symmetry that the load leaves. It is an upper bound for a crystal with no defects, and real ones usually fail far below it. Each functional followed its own path in VASP 6.6.1 (a patched build), but any value of HSE06's is an estimate from a single point. Values of this sort haven't been checked against measurements."}, {"for": ["0 GPa"], "about": "The ideal strength is the first peak of the true stress against the engineering strain, along a path that keeps the cell's periodicity and the symmetry that the load leaves. It is an upper bound for a crystal with no defects, and real ones usually fail far below it. Each functional followed its own path in VASP 6.6.1 (a patched build), but any value of HSE06's is an estimate from a single point. On the cases calculated so far, the main method missed its check against published measurements, most of them taken from abstracts or at second hand: a crystal's lowest limit in shear differed from the stress at an indenter's first pop-in by 38% (1.9 GPa) at the median of 22 crystals, and was the higher in 12, and the order was right in 83% of the pairs whose measurements differ by over 30%."}], "members": [{"member": "-2 GPa", "r2SCAN": 8.78, "PBEsol": 8.44, "RPBE": 8.62, "HSE06": 9.87}, {"member": "0 GPa", "r2SCAN": 8.28, "PBEsol": 7.98, "RPBE": 8.33, "HSE06": 9.37}, {"member": "4 GPa", "r2SCAN": 7.21, "PBEsol": 7.0, "RPBE": 7.54, "HSE06": 8.38}, {"member": "8 GPa", "r2SCAN": 6.09, "PBEsol": 5.91, "RPBE": 6.6, "HSE06": 7.24}], "agreement": {"margin": 0.2, "all methods": {"on_each_member's_sign": {"agree": 4, "disagree": 0}, "on_each_pair's_order": {"agree": 6, "disagree": 0}}, "PBEsol against r2SCAN": {"on_each_member's_sign": {"agree": 4, "disagree": 0}, "on_each_pair's_order": {"agree": 6, "disagree": 0}, "mean_difference": -0.257, "mean_absolute_difference_as_percent_of_the_mean_size": 3.4, "mean_absolute_difference_in_changes_between_members_as_percent_of_their_mean_size": 6.2}, "RPBE against r2SCAN": {"on_each_member's_sign": {"agree": 4, "disagree": 0}, "on_each_pair's_order": {"agree": 6, "disagree": 0}, "mean_difference": 0.183, "mean_absolute_difference_as_percent_of_the_mean_size": 3.5, "mean_absolute_difference_in_changes_between_members_as_percent_of_their_mean_size": 25.1}, "HSE06 against r2SCAN": {"on_each_member's_sign": {"agree": 4, "disagree": 0}, "on_each_pair's_order": {"agree": 6, "disagree": 0}, "mean_difference": 1.13, "mean_absolute_difference_as_percent_of_the_mean_size": 14.8, "mean_absolute_difference_in_changes_between_members_as_percent_of_their_mean_size": 3.3}}}, {"quantity": "the strain at the peak, in per cent", "methods_and_checks": [{"for": ["-2 GPa", "4 GPa", "8 GPa"], "about": "The ideal strength is the first peak of the true stress against the engineering strain, along a path that keeps the cell's periodicity and the symmetry that the load leaves. It is an upper bound for a crystal with no defects, and real ones usually fail far below it. Each functional followed its own path in VASP 6.6.1 (a patched build), but any value of HSE06's is an estimate from a single point. Values of this sort haven't been checked against measurements."}, {"for": ["0 GPa"], "about": "The ideal strength is the first peak of the true stress against the engineering strain, along a path that keeps the cell's periodicity and the symmetry that the load leaves. It is an upper bound for a crystal with no defects, and real ones usually fail far below it. Each functional followed its own path in VASP 6.6.1 (a patched build), but any value of HSE06's is an estimate from a single point. On the cases calculated so far, the main method missed its check against published measurements, most of them taken from abstracts or at second hand: a crystal's lowest limit in shear differed from the stress at an indenter's first pop-in by 38% (1.9 GPa) at the median of 22 crystals, and was the higher in 12, and the order was right in 83% of the pairs whose measurements differ by over 30%."}], "members": [{"member": "-2 GPa", "r2SCAN": 33.3, "PBEsol": 33.3, "RPBE": 35.0}, {"member": "0 GPa", "r2SCAN": 31.5, "PBEsol": 33.3, "RPBE": 33.5}, {"member": "4 GPa", "r2SCAN": 31.5, "PBEsol": 31.5, "RPBE": 33.4}, {"member": "8 GPa", "r2SCAN": 31.5, "PBEsol": 31.5, "RPBE": 31.5}], "agreement": {"margin": 2.0, "all methods": {"on_each_member's_sign": {"agree": 4, "disagree": 0}, "on_each_pair's_order": {"agree": 0, "disagree": 0, "too_close_to_tell": 6}}, "PBEsol against r2SCAN": {"on_each_member's_sign": {"agree": 4, "disagree": 0}, "on_each_pair's_order": {"agree": 0, "disagree": 0, "too_close_to_tell": 6}, "mean_difference": 0.45, "mean_absolute_difference_as_percent_of_the_mean_size": 1.4, "mean_absolute_difference_in_changes_between_members_as_percent_of_their_mean_size": null}, "RPBE against r2SCAN": {"on_each_member's_sign": {"agree": 4, "disagree": 0}, "on_each_pair's_order": {"agree": 0, "disagree": 0, "too_close_to_tell": 6}, "mean_difference": 1.4, "mean_absolute_difference_as_percent_of_the_mean_size": 4.4, "mean_absolute_difference_in_changes_between_members_as_percent_of_their_mean_size": null}}}]}